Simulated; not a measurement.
{"step": "CH2C(C)C(C)CHO* + O* → CH2C(C)C(C)CO* + OH*", "face": "Ru(0001)", "method": "r²SCAN+rVV10 single points in two plane-wave PAW programs, our DFT code and VASP 6.6.1 (at 600 eV, mostly on its GW or hard potentials, with real-space projectors and from a rough start in RPBE), on a saddle and the minima on its two sides, as rev-vdW-DF2 made them from a learned potential's path. They share the slab of 64 atoms, the k-mesh and the smearing. Both values are without spin, so that they can be compared. rev-vdW-DF2 found no moment at the saddle, though r²SCAN may have a lower, magnetic state. The minima needn't be the lowest states of the reactants and products, and a star marks what is adsorbed. This tests the programs, and says nothing of the functional's own error.", "bonded": {"before": "C to 3 Ru (×2); C to 1 Ru (×4); O to 1 Ru; O to 3 Ru", "top": "C to 3 Ru (×2); C to 1 Ru (×4); O to 1 Ru; O to 2 Ru", "after": "C to 3 Ru (×2); C to 1 Ru (×4); O to 3 Ru"}, "top_above_the_minimum_before_it_eV": {"our DFT code": 1.296, "VASP": 1.293, "difference": "0.003 eV, 0.2% of their mean size"}, "top_above_the_minimum_after_it_eV": {"our DFT code": 0.867, "VASP": 0.861, "difference": "0.006 eV, 0.7% of their mean size"}, "run_times": ["r²SCAN+rVV10 single point on a slab in our DFT code, with a search for lower electronic states, 3 runs (75 atoms): 145 to 236 s each on 16 vCPUs (AMD EPYC)."]}